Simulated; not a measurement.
{"material": "F-43m AlP(110) on Cmc2₁ Bi₂SiO₅(110)", "family": "junctions of semiconductors and insulators", "design": {"substrate": "Bi2SiO5", "film": "AlP", "fit": 1}, "method": "One abrupt interface between two stoichiometric slabs in vacuum, at 0 K, with the film strained to the substrate. Indices are on the axes of each space group's standard setting. Each crystal was relaxed beforehand in r²SCAN+rVV10 in VASP. The learned potential PET-MAD ranked its faces and endings, and with D3 chose the arrangement, and but for magnetic metals and some other magnets set the film's thinning and inner displacements and each slab's far face, which DFT holds as they are. r²SCAN+rVV10 in our DFT code (PAW, 480 eV, dipole correction) relaxed up to 6 Å on each side of the interface, and the same atoms of each slab alone, for up to three pairs of endings. The values are those of the pair with the highest work of separation less the cost of its two cuts, which is the potential's less what the bare slabs gain in DFT. Band edges are those of the unstrained bulk crystals in HSE06, plus any spin–orbit shift, lined up by the atoms' potentials in each slab's middle, and followed to the interface along any field there. The spin–orbit shifts of Bi₂SiO₅ are HSE06's own, on that build. They're how far the whole zone's edges move, against the mean potential, when the coupling is turned on.", "check_against_measurements": {"summary": "The valence offsets were compared with published measurements on 103 pairs, whatever face was measured, and the conduction offsets on 40, many of them derived from measured gaps. They were 0.91 and 0.93 eV off (root mean square). Half of the valence offsets were within 0.38 eV, but 19 missed by over 1 eV, and the worst by 3.9 eV. Sorted afterwards, those with a face that is said to be made neutral by a partly filled plane, or with a warning of a field, did no better than predicting no change, and those with a gap of over 6 eV were about 1.2 eV off. The work and the dipole are unchecked. About a fifth of the library was added after this comparison: most of its magnets, ordered alloys and semimetals, every crystal of over 24 atoms, and those with Pr, Nd or a noble gas.", "properties": {"valence offset": {"bar": "missed, with a mean error in a change of 0.92 eV, against a bar of 0.35 and 1.76 for predicting no change", "least_change_taken_as_resolved": "0.95 eV"}, "conduction offset": {"bar": "missed, with a mean error in a change of 0.70 eV, against a bar of 0.35 and 1.42 for predicting no change", "least_change_taken_as_resolved": "0.95 eV"}}}, "known_limit": "Our DFT code often warns that a k-mesh, which is shifted off Γ, lacks the crystal's symmetry. For 107 bulk crystals with that warning, the HSE06 gaps were within 0.1 eV of VASP's. Its effect on the slabs is untested.", "warnings": ["Nothing tests how far the two crystals would react in time, or whether this interface could be grown. Other faces, endings or oxygen contents can give very different values."], "caution": "Some of these results are doubtful; see the notes after them.", "substrate": {"formula": "Bi2SiO5", "space_group": "Cmc2_1", "lattice_lengths_A": [15.134, 5.467, 5.31], "face": "(110)", "cells_in_the_ending": 1, "outer_planes_before_relaxing": "BiO, O₃ at 1.0 Å, Si at 1.4 Å, Bi at 1.7 Å", "on_the_relaxed_bare_face": "each element's outermost atom lies at a depth of 0.0 Å for Bi, 0.5 Å for O and 1.8 Å for Si", "hse06_gap_eV": 3.65, "r2scan_rvv10_gap_without_spin_orbit_coupling_eV": 3.26, "spin_orbit_coupling_included": true, "bare_ionisation_energy_eV": 5.96, "bare_electron_affinity_eV": 2.31}, "film": {"formula": "AlP", "space_group": "F-43m", "lattice_lengths_A": [5.464, 5.464, 5.464], "face": "(110)", "cells_in_the_ending": 1, "outer_planes_before_relaxing": "AlP, AlP at 1.9 Å", "on_the_relaxed_bare_face": "each element's outermost atom lies at a depth of 0.0 Å for P and 0.6 Å for Al", "note": "The lattice lengths are the unstrained crystal's, and the bare levels the strained film's.", "hse06_gap_eV": 2.27, "r2scan_rvv10_gap_without_spin_orbit_coupling_eV": 1.86, "spin_orbit_coupling_included": false, "bare_ionisation_energy_eV": 6.32, "bare_electron_affinity_eV": 4.05}, "fit": "2 cells of AlP(110) on 1 of Bi₂SiO₅(110), with [001] along [001], in 42.7 Å² and 104 atoms; the film is strained by +4.1% and −2.8% in the plane and +0.5% along its normal", "values": {"valence_offset_eV": 1.84, "conduction_offset_eV": 0.46, "work_of_separation_J_per_m2": 1.89, "shortest_distance_across_A": 1.79, "interface_dipole_eV": 2.2, "alignment": "staggered (type II), with the lower conduction edge in Bi₂SiO₅ and the higher valence edge in AlP"}, "standard_errors": {}, "definitions": {"valence_offset_eV": "The film's valence edge less the substrate's.", "conduction_offset_eV": "The film's conduction edge less the substrate's.", "work_of_separation_J_per_m2": "The energy to part the interface into two relaxed slabs, with the film still strained.", "shortest_distance_across_A": "The shortest distance between an atom of the substrate and one of the film.", "interface_dipole_eV": "How far joining raises the film's levels against the substrate's, from where a common vacuum level puts them."}, "search": ["the learned potential PET-MAD, with D3's dispersion, relaxed 32 placings, and has a work of separation of 1.85 J/m² for this one", "Bi₂SiO₅ ends, before relaxing and in one cell of its face, in BiO, O₃ at 1.0 Å, Si at 1.4 Å, Bi at 1.7 Å", "AlP ends, before relaxing and in one cell of its face, in AlP, AlP at 1.9 Å"], "other_endings": [], "bonding": "shortest distance across 1.79 Å (Al–O, the film's atom first); contacts within 1.17 times their covalent radii and 0.7 Å of both atoms' shortest: Al–O 7.0 per nm² at 1.79–1.93 Å, P–Bi 4.7 per nm² at 2.53–2.79 Å", "structure": {"cell_A": [[5.31, 0.0, 0.0], [0.0, 8.046, 0.0], [0.0, 0.0, 53.76]], "symbols": "Bi O O O O Si Bi O O Bi Si O O O O Bi Bi O O O O Si Bi O O Bi Si O O O O Bi Bi O O O O Si Bi O O Bi Si O O O O Bi Bi O O O O Si Bi O O Bi Si O O O O Bi Al P Al P Al P Al P Al P Al P Al P Al P Al P Al P Al P Al P Al P Al P Al P Al P Al P Al P Al P Al P", "substrate_atoms": 64, "positions_from_the_learned_potential_A": [[4.85, 4.35, 7.37], [3.32, 5.76, 7.86], [3.7, 2.76, 7.96], [0.66, 3.65, 8.98], [3.2, 0.24, 8.99], [3.05, 6.72, 9.14], [5.04, 1.54, 9.16], [1.51, 6.43, 9.7], [4.14, 6.16, 10.26], [2.44, 3.78, 10.49], [0.35, 6.21, 10.88], [0.7, 4.8, 11.56], [4.1, 2.15, 10.98], [1.43, 2.04, 11.17], [0.42, 7.44, 11.9], [2.65, 0.34, 12.05], [5.3, 2.79, 12.72], [3.05, 3.94, 12.79], [4.11, 1.1, 13.61], [1.45, 1.06, 13.71], [3.05, 6.56, 13.74], [2.94, 4.98, 14.02], [0.02, 7.51, 14.36], [1.52, 4.69, 14.82], [4.18, 4.6, 15.07], [2.68, 1.78, 15.53], [0.28, 4.31, 15.86], [0.39, 2.73, 16.15], [4.11, 0.18, 16.18], [1.45, 0.14, 16.28], [0.39, 5.34, 17.09], [2.68, 6.47, 17.22], [0.02, 0.96, 17.81], [3.05, 2.09, 17.94], [4.11, 7.29, 18.75], [1.45, 7.25, 18.85], [3.05, 4.7, 18.88], [2.94, 3.12, 19.16], [0.02, 5.65, 19.5], [1.52, 2.83, 19.96], [4.18, 2.74, 20.21], [2.68, 7.97, 20.67], [0.28, 2.45, 21.01], [0.39, 0.87, 21.29], [4.11, 6.37, 21.32], [1.45, 6.33, 21.42], [0.38, 3.45, 22.27], [2.69, 4.66, 22.35], [0.04, 7.11, 22.96], [3.09, 0.16, 23.09], [4.12, 5.42, 23.85], [1.5, 5.32, 24.03], [3.15, 2.8, 23.9], [2.93, 1.25, 24.24], [5.3, 3.83, 24.51], [1.42, 1.08, 24.91], [4.07, 0.94, 25.44], [2.6, 6.24, 26.2], [0.27, 0.51, 25.95], [0.38, 6.98, 26.04], [4.08, 4.51, 26.63], [1.38, 4.77, 27.37], [0.55, 1.24, 27.37], [2.56, 2.93, 27.08], [2.04, 6.91, 45.81], [0.99, 4.89, 46.39], [5.1, 4.89, 44.36], [3.8, 6.9, 44.27], [2.43, 6.91, 42.32], [1.12, 4.89, 42.36], [5.1, 4.89, 40.41], [3.8, 6.9, 40.41], [2.44, 6.9, 38.47], [1.14, 4.89, 38.47], [5.1, 4.89, 36.53], [3.8, 6.9, 36.53], [2.44, 6.9, 34.59], [1.14, 4.89, 34.59], [5.13, 4.92, 32.6], [3.79, 6.89, 32.64], [2.46, 6.82, 30.67], [1.04, 4.91, 30.59], [5.08, 4.93, 28.21], [3.78, 6.93, 28.69], [2.04, 2.88, 45.81], [0.99, 0.87, 46.39], [5.1, 0.87, 44.36], [3.8, 2.88, 44.27], [2.43, 2.88, 42.32], [1.12, 0.87, 42.36], [5.1, 0.87, 40.41], [3.8, 2.88, 40.41], [2.44, 2.88, 38.47], [1.14, 0.87, 38.47], [5.1, 0.87, 36.53], [3.8, 2.88, 36.53], [2.44, 2.88, 34.59], [1.14, 0.87, 34.59], [5.09, 0.85, 32.65], [3.83, 2.89, 32.71], [2.35, 2.97, 30.89], [1.21, 0.85, 30.74], [5.06, 0.86, 28.92], [3.94, 2.94, 29.18]], "relaxed_positions_A": [[4.85, 4.35, 7.37], [3.32, 5.76, 7.86], [3.7, 2.76, 7.96], [0.66, 3.65, 8.98], [3.2, 0.24, 8.99], [3.05, 6.72, 9.14], [5.04, 1.54, 9.16], [1.51, 6.43, 9.7], [4.14, 6.16, 10.26], [2.44, 3.78, 10.49], [0.35, 6.21, 10.88], [0.7, 4.8, 11.56], [4.1, 2.15, 10.98], [1.43, 2.04, 11.17], [0.42, 7.44, 11.9], [2.65, 0.34, 12.05], [5.3, 2.79, 12.72], [3.05, 3.94, 12.79], [4.11, 1.1, 13.61], [1.45, 1.06, 13.71], [3.05, 6.56, 13.74], [2.94, 4.98, 14.02], [0.02, 7.51, 14.36], [1.52, 4.69, 14.82], [4.18, 4.6, 15.07], [2.68, 1.78, 15.53], [0.28, 4.31, 15.86], [0.39, 2.73, 16.15], [4.11, 0.18, 16.18], [1.45, 0.14, 16.28], [0.39, 5.34, 17.09], [2.68, 6.47, 17.22], [0.02, 0.96, 17.81], [3.05, 2.09, 17.94], [4.11, 7.29, 18.75], [1.45, 7.25, 18.85], [3.05, 4.7, 18.88], [2.94, 3.12, 19.16], [0.02, 5.65, 19.5], [1.52, 2.83, 19.96], [4.18, 2.74, 20.21], [2.68, 7.97, 20.67], [0.28, 2.45, 21.01], [0.39, 0.87, 21.29], [4.11, 6.37, 21.32], [1.45, 6.33, 21.42], [0.37, 3.46, 22.27], [2.69, 4.66, 22.36], [0.05, 7.1, 22.97], [3.07, 0.19, 23.07], [4.12, 5.43, 23.84], [1.47, 5.34, 23.99], [3.15, 2.82, 23.9], [2.93, 1.26, 24.23], [5.31, 3.85, 24.51], [1.44, 1.08, 24.93], [4.09, 0.94, 25.41], [2.65, 6.29, 26.27], [0.28, 0.51, 25.96], [0.38, 6.98, 26.06], [4.1, 4.54, 26.65], [1.39, 4.77, 27.37], [0.54, 1.27, 27.37], [2.58, 2.97, 27.07], [2.02, 6.92, 45.85], [0.97, 4.91, 46.43], [5.07, 4.91, 44.4], [3.77, 6.92, 44.31], [2.4, 6.92, 42.36], [1.09, 4.91, 42.4], [5.07, 4.91, 40.45], [3.77, 6.92, 40.45], [2.42, 6.92, 38.51], [1.12, 4.91, 38.51], [5.07, 4.91, 36.57], [3.77, 6.92, 36.57], [2.42, 6.92, 34.63], [1.12, 4.91, 34.63], [5.1, 4.93, 32.64], [3.77, 6.92, 32.68], [2.45, 6.85, 30.71], [1.02, 4.94, 30.6], [5.1, 4.93, 28.25], [3.79, 6.94, 28.72], [2.02, 2.9, 45.85], [0.97, 0.88, 46.43], [5.07, 0.88, 44.4], [3.77, 2.9, 44.31], [2.4, 2.9, 42.36], [1.09, 0.89, 42.4], [5.07, 0.88, 40.45], [3.77, 2.9, 40.45], [2.42, 2.9, 38.51], [1.12, 0.88, 38.51], [5.07, 0.88, 36.57], [3.77, 2.9, 36.57], [2.42, 2.9, 34.63], [1.12, 0.88, 34.63], [5.07, 0.87, 32.68], [3.8, 2.91, 32.74], [2.33, 2.98, 30.91], [1.18, 0.86, 30.77], [5.06, 0.9, 28.92], [3.94, 2.96, 29.21]], "largest_force_eV_per_A": 0.022}, "notes_on_the_results": {"warnings": ["The comparison with measurements had no search of the whole zone, and took every spin–orbit shift from r²SCAN, so it doesn't test how the edges of Bi₂SiO₅ are found here."]}, "run_times": ["structure search with the learned potential PET-MAD and D3 (104 atoms): 228 s on 16 vCPUs (Intel Xeon).", "r²SCAN+rVV10 potentials and edges of a bulk crystal in our DFT code, 2 runs (2 to 16 atoms): 6 to 12 s each on 16 vCPUs (AMD EPYC).", "HSE06 band edges of a bulk crystal in our DFT code, 2 runs (2 to 16 atoms): 4 to 21 s each on 16 vCPUs (AMD EPYC).", "r²SCAN+rVV10 relaxation of a slab in our DFT code, 3 runs (40 to 104 atoms): 18 to 663 s each on 16 vCPUs (Intel Xeon).", "r²SCAN+rVV10 single point of a slab in our DFT code, 3 runs (40 to 104 atoms): 29 to 108 s each on 16 vCPUs (Intel Xeon).", "HSE06 band edges of Bi₂SiO₅, at listed points and over the zone, in our DFT code (16 atoms): 19 s on 16 vCPUs (AMD EPYC).", "HSE06 band edges of Bi₂SiO₅ over the zone, without and with spin–orbit coupling, each started from r²SCAN, in our DFT code (16 atoms): 125 s on 16 vCPUs (Intel Xeon).", "HSE06 band edges of AlP, at listed points and over the zone, in our DFT code (2 atoms): 7 s on 16 vCPUs (Intel Xeon)."]}